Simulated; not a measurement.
{"material": "P-6m2 InSe(0001) on P4₂/mbc PdSe(100)", "family": "junctions of semiconductors and insulators", "design": {"substrate": "PdSe", "film": "InSe P-6m2", "fit": 1}, "method": "One abrupt interface between two stoichiometric slabs in vacuum, at 0 K, with the film strained to the substrate. Indices are on the axes of each space group's standard setting. Each crystal was relaxed beforehand in r²SCAN+rVV10 in VASP. The learned potential PET-MAD ranked its faces and endings, and with D3 chose the arrangement, and but for magnetic metals and some other magnets set the film's thinning and inner displacements and each slab's far face, which DFT holds as they are. r²SCAN+rVV10 in our DFT code (PAW, 480 eV, dipole correction) relaxed up to 6 Å on each side of the interface, and the same atoms of each slab alone, for up to three pairs of endings. The values are those of the pair with the highest work of separation less the cost of its two cuts, which is the potential's less what the bare slabs gain in DFT. Band edges are those of the unstrained bulk crystals in HSE06, plus any spin–orbit shift from r²SCAN in VASP, lined up by the atoms' potentials in each slab's middle, and followed to the interface along any field there.", "check_against_measurements": {"summary": "The valence offsets were compared with published measurements on 103 pairs, whatever face was measured, and the conduction offsets on 40, many of them derived from measured gaps. They were 0.91 and 0.93 eV off (root mean square). Half of the valence offsets were within 0.38 eV, but 19 missed by over 1 eV, and the worst by 3.9 eV. Sorted afterwards, those with a face that is said to be made neutral by a partly filled plane, or with a warning of a field, did no better than predicting no change, and those with a gap of over 6 eV were about 1.2 eV off. The work and the dipole are unchecked. About a fifth of the library was added after this comparison: most of its magnets, ordered alloys and semimetals, every crystal of over 24 atoms, and those with Pr, Nd or a noble gas.", "properties": {"valence offset": {"bar": "missed, with a mean error in a change of 0.92 eV, against a bar of 0.35 and 1.76 for predicting no change", "least_change_taken_as_resolved": "0.95 eV"}, "conduction offset": {"bar": "missed, with a mean error in a change of 0.70 eV, against a bar of 0.35 and 1.42 for predicting no change", "least_change_taken_as_resolved": "0.95 eV"}}}, "warnings": ["Only those faces of PdSe that have small cells were tried, so it may have one of lower energy.", "Nothing tests how far the two crystals would react in time, or whether this interface could be grown. Other faces, endings or oxygen contents can give very different values."], "caution": "Some of these results are doubtful; see the notes after them.", "substrate": {"formula": "PdSe", "space_group": "P4_2/mbc", "lattice_lengths_A": [11.649, 11.649, 7.026], "face": "(100)", "cells_in_the_ending": 1, "outer_planes_before_relaxing": "Pd, Pd₂Se₄ at 0.7 Å, Pd₂ at 1.1 Å, Se₂ at 1.5 Å", "on_the_relaxed_bare_face": "each element's outermost atom lies at a depth of 0.0 Å for Se and 0.1 Å for Pd", "hse06_gap_eV": 0.91, "r2scan_rvv10_gap_without_spin_orbit_coupling_eV": 0.36, "spin_orbit_coupling_included": true, "bare_ionisation_energy_eV": 6.09, "bare_electron_affinity_eV": 5.18}, "film": {"formula": "InSe", "space_group": "P-6m2", "lattice_lengths_A": [4.026, 4.026, 16.891], "face": "(0001)", "cells_in_the_ending": 1, "outer_planes_before_relaxing": "Se, In at 1.3 Å", "on_the_relaxed_bare_face": "each element's outermost atom lies at a depth of 0.0 Å for Se and 1.3 Å for In", "note": "The lattice lengths are the unstrained crystal's, and the bare levels the strained film's.", "hse06_gap_eV": 1.1, "r2scan_rvv10_gap_without_spin_orbit_coupling_eV": 0.79, "spin_orbit_coupling_included": true, "bare_ionisation_energy_eV": 5.64, "bare_electron_affinity_eV": 4.54}, "fit": "6 cells of InSe(0001) on 1 of PdSe(100), with [10-10] along [001], in 81.8 Å² and 192 atoms; the film is strained by +0.8% and −3.5% in the plane and +1.0% along its normal", "values": {"valence_offset_eV": -0.02, "conduction_offset_eV": 0.17, "work_of_separation_J_per_m2": 0.32, "shortest_distance_across_A": 2.71, "interface_dipole_eV": -0.46, "alignment": "between types I and II, as the two valence edges are nearly level"}, "standard_errors": {}, "definitions": {"valence_offset_eV": "The film's valence edge less the substrate's.", "conduction_offset_eV": "The film's conduction edge less the substrate's.", "work_of_separation_J_per_m2": "The energy to part the interface into two relaxed slabs, with the film still strained.", "shortest_distance_across_A": "The shortest distance between an atom of the substrate and one of the film.", "interface_dipole_eV": "How far joining raises the film's levels against the substrate's, from where a common vacuum level puts them."}, "search": ["the learned potential PET-MAD, with D3's dispersion, relaxed 32 placings of 2 pairs of endings, and has a work of separation of 0.45 J/m² for this one", "PdSe ends, before relaxing and in one cell of its face, in Pd, Pd₂Se₄ at 0.7 Å, Pd₂ at 1.1 Å, Se₂ at 1.5 Å", "InSe ends, before relaxing and in one cell of its face, in Se, In at 1.3 Å"], "other_endings": ["in the same DFT with PdSe ending in Pd, Se₂ at 0.6 Å, Pd₂ at 1.1 Å, Pd₂Se₄ at 1.5 Å, which ranks 0.04 J/m² behind: valence offset −0.03 eV, conduction offset +0.17 eV, dipole −0.33 eV and work of separation 0.38 J/m², with a bare ionisation energy of 5.95 eV for PdSe and Se–Pd nearest across (its joined cell's furthest atom, of Pd, moved 1.11 Å)"], "bonding": "shortest distance across 2.71 Å (Se–Pd, the film's atom first); contacts within 1.17 times their covalent radii and 0.7 Å of both atoms' shortest: Se–Pd 1.2 per nm² at 2.71 Å", "structure": {"cell_A": [[7.026, 0.0, 0.0], [0.0, 11.649, 0.0], [0.0, 0.0, 69.12]], "symbols": "Pd Se Se Se Se Pd Pd Pd Pd Se Se Pd Pd Se Se Pd Pd Pd Pd Se Se Se Se Pd Pd Se Se Se Se Pd Pd Pd Pd Se Se Pd Pd Se Se Pd Pd Pd Pd Se Se Se Se Pd Pd Se Se Se Se Pd Pd Pd Pd Se Se Pd Pd Se Se Pd Pd Pd Pd Se Se Se Se Pd Pd Se Se Se Se Pd Pd Pd Pd Se Se Pd Pd Se Se Pd Pd Pd Pd Se Se Se Se Pd Se In In Se Se In In Se Se In In Se Se In In Se Se In In Se Se In In Se Se In In Se Se In In Se Se In In Se Se In In Se Se In In Se Se In In Se Se In In Se Se In In Se Se In In Se Se In In Se Se In In Se Se In In Se Se In In Se Se In In Se Se In In Se Se In In Se Se In In Se Se In In Se", "substrate_atoms": 96, "positions_from_the_learned_potential_A": [[0.0, 2.46, 7.34], [1.67, 4.37, 7.16], [5.37, 4.37, 7.16], [5.42, 9.22, 7.42], [1.61, 9.21, 7.42], [5.55, 6.81, 7.75], [1.48, 6.81, 7.75], [3.51, 10.69, 7.88], [3.52, 2.9, 7.85], [1.91, 1.09, 8.21], [5.13, 1.09, 8.2], [0.01, 4.52, 9.05], [0.0, 9.86, 9.19], [1.95, 7.1, 10.07], [5.08, 7.1, 10.07], [3.51, 9.01, 10.32], [3.51, 5.29, 10.59], [1.73, 1.3, 10.65], [5.3, 1.3, 10.65], [5.42, 3.76, 10.75], [1.61, 3.76, 10.75], [5.32, 10.52, 10.84], [1.7, 10.52, 10.84], [7.02, 7.31, 11.52], [0.0, 4.31, 12.51], [1.76, 1.12, 13.11], [5.27, 1.12, 13.11], [1.58, 7.89, 13.26], [5.44, 7.89, 13.26], [5.27, 10.33, 13.3], [1.76, 10.33, 13.3], [3.51, 6.35, 13.5], [3.51, 2.7, 13.64], [5.09, 4.54, 14.05], [1.93, 4.54, 14.05], [0.0, 1.66, 14.68], [0.0, 7.48, 15.11], [5.09, 10.37, 15.75], [1.93, 10.37, 15.75], [3.51, 8.52, 16.15], [3.51, 0.53, 16.3], [1.76, 4.51, 16.49], [5.27, 4.51, 16.49], [1.58, 2.06, 16.53], [5.44, 2.06, 16.53], [5.27, 6.95, 16.68], [1.76, 6.95, 16.68], [0.0, 10.14, 17.28], [0.0, 1.51, 18.33], [1.76, 4.7, 18.93], [5.27, 4.7, 18.93], [5.44, 9.59, 19.09], [1.58, 9.59, 19.09], [5.27, 7.14, 19.12], [1.76, 7.14, 19.12], [3.51, 11.12, 19.32], [3.51, 3.13, 19.47], [1.93, 1.28, 19.87], [5.09, 1.28, 19.87], [0.0, 4.16, 20.51], [0.0, 9.99, 20.94], [1.93, 7.1, 21.57], [5.09, 7.1, 21.57], [3.51, 8.95, 21.97], [3.51, 5.3, 22.12], [1.76, 1.31, 22.32], [5.27, 1.31, 22.32], [5.44, 3.76, 22.35], [1.58, 3.76, 22.35], [5.27, 10.52, 22.51], [1.76, 10.52, 22.51], [0.0, 7.34, 23.11], [7.02, 4.29, 24.17], [1.76, 1.1, 24.74], [5.27, 1.1, 24.74], [1.59, 7.87, 24.89], [5.43, 7.87, 24.89], [5.28, 10.3, 24.94], [1.75, 10.3, 24.95], [3.51, 6.34, 25.11], [3.51, 2.66, 25.31], [5.09, 4.53, 25.67], [1.94, 4.53, 25.66], [0.0, 1.75, 26.28], [0.0, 7.34, 26.68], [5.13, 10.28, 27.38], [1.89, 10.28, 27.38], [3.51, 8.39, 27.87], [3.51, 0.43, 27.62], [2.04, 4.45, 28.09], [4.98, 4.46, 28.11], [1.67, 1.96, 28.12], [5.35, 1.97, 28.11], [5.31, 6.84, 28.31], [1.72, 6.82, 28.29], [7.02, 0.03, 28.39], [5.87, 8.9, 61.96], [1.14, 8.9, 60.67], [1.14, 8.9, 57.88], [5.85, 8.9, 56.58], [0.01, 10.84, 53.43], [5.83, 8.9, 52.13], [5.83, 8.9, 49.34], [0.02, 10.84, 48.05], [5.85, 8.9, 44.9], [1.13, 8.9, 43.6], [1.14, 8.9, 40.81], [5.85, 8.9, 39.51], [0.01, 10.84, 36.36], [5.83, 8.91, 35.08], [5.81, 8.94, 32.29], [0.01, 10.88, 30.94], [5.87, 1.13, 61.96], [1.14, 1.13, 60.67], [1.14, 1.14, 57.88], [5.85, 1.14, 56.58], [0.01, 3.08, 53.43], [5.83, 1.13, 52.13], [5.83, 1.14, 49.34], [0.02, 3.08, 48.05], [5.85, 1.13, 44.9], [1.13, 1.13, 43.6], [1.14, 1.14, 40.81], [5.85, 1.14, 39.51], [0.01, 3.08, 36.36], [5.84, 1.13, 35.07], [5.83, 1.16, 32.28], [0.01, 3.12, 30.99], [2.35, 10.84, 61.96], [4.66, 10.84, 60.67], [4.65, 10.84, 57.88], [2.34, 10.84, 56.58], [3.53, 1.13, 53.43], [2.32, 10.84, 52.13], [2.32, 10.84, 49.34], [3.53, 1.14, 48.05], [2.34, 10.84, 44.9], [4.65, 10.84, 43.6], [4.65, 10.84, 40.81], [2.34, 10.84, 39.51], [3.53, 1.13, 36.36], [2.31, 10.84, 35.07], [2.31, 10.82, 32.28], [3.53, 1.11, 31.01], [5.87, 5.01, 61.96], [1.14, 5.02, 60.67], [1.14, 5.02, 57.88], [5.85, 5.02, 56.58], [0.01, 6.96, 53.43], [5.83, 5.02, 52.13], [5.83, 5.02, 49.34], [0.02, 6.96, 48.05], [5.85, 5.02, 44.9], [1.13, 5.02, 43.6], [1.14, 5.02, 40.81], [5.85, 5.02, 39.51], [0.01, 6.96, 36.36], [5.82, 5.01, 35.08], [5.79, 5.02, 32.29], [0.01, 6.97, 31.07], [2.35, 3.07, 61.96], [4.66, 3.07, 60.67], [4.65, 3.08, 57.88], [2.34, 3.08, 56.58], [3.53, 5.02, 53.43], [2.32, 3.07, 52.13], [2.32, 3.08, 49.34], [3.53, 5.02, 48.05], [2.34, 3.07, 44.9], [4.65, 3.07, 43.6], [4.65, 3.08, 40.81], [2.34, 3.08, 39.51], [3.53, 5.02, 36.36], [2.32, 3.08, 35.07], [2.32, 3.06, 32.27], [3.53, 4.94, 30.85], [2.35, 6.96, 61.96], [4.66, 6.96, 60.67], [4.65, 6.96, 57.88], [2.34, 6.96, 56.58], [3.53, 8.9, 53.43], [2.32, 6.96, 52.13], [2.32, 6.96, 49.34], [3.53, 8.9, 48.05], [2.34, 6.96, 44.9], [4.65, 6.96, 43.6], [4.65, 6.96, 40.81], [2.34, 6.96, 39.51], [3.53, 8.9, 36.36], [2.33, 6.95, 35.05], [2.37, 6.92, 32.24], [3.53, 8.91, 30.96]], "relaxed_positions_A": [[0.0, 2.46, 7.34], [1.67, 4.37, 7.16], [5.37, 4.37, 7.16], [5.42, 9.22, 7.42], [1.61, 9.21, 7.42], [5.55, 6.81, 7.75], [1.48, 6.81, 7.75], [3.51, 10.69, 7.88], [3.52, 2.9, 7.85], [1.91, 1.09, 8.21], [5.13, 1.09, 8.2], [0.01, 4.52, 9.05], [0.0, 9.86, 9.19], [1.95, 7.1, 10.07], [5.08, 7.1, 10.07], [3.51, 9.01, 10.32], [3.51, 5.29, 10.59], [1.73, 1.3, 10.65], [5.3, 1.3, 10.65], [5.42, 3.76, 10.75], [1.61, 3.76, 10.75], [5.32, 10.52, 10.84], [1.7, 10.52, 10.84], [7.02, 7.31, 11.52], [0.0, 4.31, 12.51], [1.76, 1.12, 13.11], [5.27, 1.12, 13.11], [1.58, 7.89, 13.26], [5.44, 7.89, 13.26], [5.27, 10.33, 13.3], [1.76, 10.33, 13.3], [3.51, 6.35, 13.5], [3.51, 2.7, 13.64], [5.09, 4.54, 14.05], [1.93, 4.54, 14.05], [0.0, 1.66, 14.68], [0.0, 7.48, 15.11], [5.09, 10.37, 15.75], [1.93, 10.37, 15.75], [3.51, 8.52, 16.15], [3.51, 0.53, 16.3], [1.76, 4.51, 16.49], [5.27, 4.51, 16.49], [1.58, 2.06, 16.53], [5.44, 2.06, 16.53], [5.27, 6.95, 16.68], [1.76, 6.95, 16.68], [0.0, 10.14, 17.28], [0.0, 1.51, 18.33], [1.76, 4.7, 18.93], [5.27, 4.7, 18.93], [5.44, 9.59, 19.09], [1.58, 9.59, 19.09], [5.27, 7.14, 19.12], [1.76, 7.14, 19.12], [3.51, 11.12, 19.32], [3.51, 3.13, 19.47], [1.93, 1.28, 19.87], [5.09, 1.28, 19.87], [0.0, 4.16, 20.51], [0.0, 9.99, 20.94], [1.93, 7.1, 21.57], [5.09, 7.1, 21.57], [3.51, 8.95, 21.97], [3.51, 5.3, 22.12], [1.76, 1.31, 22.32], [5.27, 1.31, 22.32], [5.44, 3.76, 22.35], [1.58, 3.76, 22.35], [5.27, 10.52, 22.51], [1.76, 10.52, 22.51], [0.0, 7.34, 23.11], [7.02, 4.29, 24.18], [1.75, 1.12, 24.74], [5.27, 1.12, 24.74], [1.59, 7.87, 24.9], [5.43, 7.87, 24.9], [5.28, 10.31, 24.95], [1.74, 10.31, 24.95], [3.51, 6.34, 25.09], [3.51, 2.67, 25.35], [5.08, 4.54, 25.65], [1.94, 4.54, 25.65], [-0.0, 1.8, 26.28], [-0.0, 7.34, 26.7], [5.14, 10.27, 27.4], [1.88, 10.27, 27.4], [3.51, 8.41, 27.94], [3.51, 0.43, 27.64], [2.05, 4.44, 28.06], [4.97, 4.44, 28.07], [1.68, 1.97, 28.12], [5.34, 1.98, 28.12], [5.29, 6.81, 28.31], [1.74, 6.81, 28.3], [7.02, 0.04, 28.37], [5.87, 8.9, 61.99], [1.15, 8.91, 60.69], [1.14, 8.91, 57.9], [5.86, 8.91, 56.61], [0.02, 10.85, 53.45], [5.84, 8.91, 52.16], [5.84, 8.91, 49.37], [0.02, 10.85, 48.07], [5.86, 8.91, 44.92], [1.14, 8.91, 43.62], [1.14, 8.91, 40.84], [5.86, 8.91, 39.54], [0.02, 10.85, 36.39], [5.83, 8.92, 35.1], [5.8, 8.96, 32.32], [0.01, 10.88, 30.95], [5.87, 1.14, 61.99], [1.15, 1.14, 60.69], [1.14, 1.14, 57.9], [5.86, 1.14, 56.61], [0.02, 3.08, 53.45], [5.84, 1.14, 52.16], [5.84, 1.14, 49.37], [0.02, 3.09, 48.07], [5.86, 1.14, 44.92], [1.14, 1.14, 43.62], [1.14, 1.14, 40.84], [5.86, 1.14, 39.54], [0.02, 3.08, 36.39], [5.84, 1.14, 35.09], [5.84, 1.16, 32.3], [0.02, 3.13, 31.03], [2.36, 10.85, 61.99], [4.66, 10.85, 60.69], [4.65, 10.85, 57.9], [2.34, 10.85, 56.61], [3.53, 1.14, 53.45], [2.32, 10.85, 52.16], [2.32, 10.85, 49.37], [3.53, 1.14, 48.07], [2.34, 10.85, 44.92], [4.65, 10.85, 43.62], [4.65, 10.85, 40.84], [2.34, 10.85, 39.54], [3.53, 1.14, 36.39], [2.31, 10.85, 35.1], [2.3, 10.83, 32.31], [3.53, 1.12, 31.04], [5.87, 5.02, 61.99], [1.15, 5.02, 60.69], [1.14, 5.03, 57.9], [5.86, 5.03, 56.61], [0.02, 6.97, 53.45], [5.84, 5.02, 52.16], [5.84, 5.03, 49.37], [0.02, 6.97, 48.07], [5.86, 5.02, 44.92], [1.14, 5.02, 43.62], [1.14, 5.03, 40.84], [5.86, 5.03, 39.54], [0.02, 6.97, 36.39], [5.82, 5.02, 35.1], [5.8, 5.03, 32.33], [0.01, 6.99, 31.11], [2.36, 3.08, 61.99], [4.66, 3.08, 60.69], [4.65, 3.09, 57.9], [2.34, 3.09, 56.61], [3.53, 5.02, 53.45], [2.32, 3.08, 52.16], [2.32, 3.09, 49.37], [3.53, 5.03, 48.07], [2.34, 3.08, 44.92], [4.65, 3.08, 43.62], [4.65, 3.09, 40.84], [2.34, 3.09, 39.54], [3.53, 5.02, 36.39], [2.32, 3.09, 35.1], [2.32, 3.07, 32.32], [3.54, 4.95, 30.9], [2.36, 6.96, 61.99], [4.66, 6.96, 60.69], [4.65, 6.97, 57.9], [2.34, 6.97, 56.61], [3.53, 8.91, 53.45], [2.32, 6.96, 52.16], [2.32, 6.97, 49.37], [3.53, 8.91, 48.07], [2.34, 6.97, 44.92], [4.65, 6.96, 43.62], [4.65, 6.97, 40.84], [2.34, 6.97, 39.54], [3.53, 8.91, 36.39], [2.34, 6.96, 35.08], [2.37, 6.93, 32.27], [3.52, 8.92, 30.99]], "largest_force_eV_per_A": 0.05}, "notes_on_the_results": {"warnings": ["The joined cell has next to no gap in r²SCAN, so the offsets depend on how the states there are filled.", "The joined cell has rearranged, moving an atom of Pd in PdSe by 1.7 Å, and another search could end elsewhere.", "Alone, the slab of PdSe has rearranged, moving an atom of Pd by 1.6 Å, much as in the joined cell. Its bare levels are that slab's, and the work is measured against it."]}, "run_times": ["structure search with the learned potential PET-MAD and D3 (192 atoms): 439 s on 16 vCPUs (AMD EPYC).", "r²SCAN+rVV10 potentials and edges of a bulk crystal in our DFT code, 2 runs (8 to 48 atoms): 7 to 15 s each on 16 vCPUs (AMD EPYC).", "HSE06 band edges of a bulk crystal in our DFT code (48 atoms): 32 s on 60 vCPUs (AMD EPYC).", "HSE06 band edges of a bulk crystal in our DFT code (8 atoms): 10 s on 16 vCPUs (AMD EPYC).", "r²SCAN+rVV10 relaxation of a slab in our DFT code, 5 runs (96 to 192 atoms): 68 to 1,492 s each on 16 vCPUs (AMD EPYC).", "r²SCAN+rVV10 single point of a slab in our DFT code, 5 runs (96 to 192 atoms): 124 to 945 s each on 16 vCPUs (AMD EPYC, Intel Xeon)."]}